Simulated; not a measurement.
{"subject": "a clean grain boundary", "material": "RuAl (CsCl type)", "boundary": "Σ25 (534)[11-2] symmetric tilt boundary", "method": "Plane-wave PAW DFT in our DFT code, at 0 K, without vibrations or spin–orbit coupling. The cell is a periodic bicrystal of 116 atoms, with two equivalent boundaries about 12 Å apart. r²SCAN relaxed its atoms (to 0.01 eV/Å, from a shaken start in place of the program's test for saddles) and its third vector, with the other two held at r²SCAN's bulk lattice. The boundary's energy is the bicrystal's excess over the perfect crystal, on the same k-points in the plane. The work of separation is the energy to part one boundary into two faces in the same repeat, so it has no plastic work and no larger reconstruction. The faces are as the cut leaves them, and may keep part of the boundary. r²SCAN relaxed the faces on a coarser mesh, and their energy is on the bicrystal's. The values in PBEsol and RPBE are single points on r²SCAN's structures, scaled evenly to each method's own bulk volume. The bicrystal's mesh has 52 k-points, a Gaussian smearing of 0.15 eV is extrapolated to none, and the smooth cutoff's middle is 450 eV in r²SCAN, 450 eV in PBEsol and 450 eV in RPBE. The search for lower electronic states was on for these energies.", "search": "Potentials only proposed the structures. 1,566 trials, many with annealing, varied the grains' slide and the boundary's number of atoms, in repeats of up to 2 coincidence cells, at the crystal's own composition. Most ran on the learned potential NEP89, and the learned potential PET-MAD ranked the best. The first two searches, which were independent, did not end on the same energy. r²SCAN relaxed 5 candidates, and this is the lowest that ended soundly, or the simplest within 0.003 J/m² plus 0.7% of it. The cut is the weakest that the potential found among 101 flat and wavy ones, with the two weakest compared in r²SCAN.", "lab_check": "Our energies of conducting compounds' boundaries have no lab check, as we found no usable measurement.", "our_tests": "These are of samples from all our crystals. Of 62 boundaries searched again, about three times as long and from other seeds, 4 fell by 3 to 5% in energy and no other by over 1%. In 30, grains 1.7 times as thick changed the energy by 1.3% on average (at most 6.5%), and the excess volume by 0.03 Å (10% of its mean). Relaxing 13 again, with no symmetry and the program's own tolerances and test for saddles, left 12 within 0.5%, while one grain of the other transformed. On six, VASP's r²SCAN was within 3% of our DFT code's in the work of separation, and in the energy within 4%, or 0.003 J/m² for a twin of 0.02.", "doubts": ["Its work of separation is an upper bound, as a larger repeat or a further search may find a weaker cut."], "geometry": {"relation": "The upper grain is the lower one turned by 180° about the boundary's normal.", "disorientation_deg": 51.7, "lower_grain's_directions": {"x": "[11-2]", "y": "[-571]"}, "r²SCAN_lattice_constants_A": [2.983, 2.983, 2.983], "in_series": ["symmetric tilt about [11-2], at 156.9° (the tilt angle, which is 0° on (1-10))"]}, "boundary_energy_J_m2": {"r²SCAN": 1.385, "PBEsol": 1.372, "RPBE": 1.233}, "work_of_separation_J_m2": {"r²SCAN": 4.24, "PBEsol": 4.57, "RPBE": 3.64}, "agreement": "The methods agree on the sign of the boundary's energy, and span 11% of r²SCAN's value. The methods agree on the sign of the work of separation, and span 22% of r²SCAN's value.", "r²SCAN_form": {"about": "A bond joins unlike atoms within 3.23 Å, so any between like atoms go uncounted. An atom is disturbed if its nearest shells, of twelve or more atoms, lie, as a root mean square, over a tenth of the shortest bond from their places in either grain. A hole's radius is the distance from its middle to the nearest nucleus. Counts are for one boundary.", "excess_volume_A3_per_A2": 0.26, "repeat_in_coincidence_cells": 1, "repeat's_area_A2": 62.9, "the_boundary's_plane_is": "a mirror", "disturbed_atoms_per_nm2": 31.8, "net_bonds_missing_per_nm2": 9.5, "bonds_cut_in_separation_per_nm2": 28.6, "shortest_distances_A": {"bicrystal": {"Al–Al": 2.49, "Al–Ru": 2.37, "Ru–Ru": 2.42}, "bulk": {"Al–Al": 2.98, "Al–Ru": 2.58, "Ru–Ru": 2.98}}, "roomiest_hole's_radius_A": {"bicrystal": 2.06, "bulk": 1.67}}, "r²SCAN_sites": {"about": "The 12 most disturbed of the boundary's unlike sites, and then the bulk's.", "columns": ["element", "height_over_the_boundary_A", "in_each_repeat", "bonds", "shortest_bond_A", "mean_bond_A", "voronoi_volume_A3", "bader_charge_e", "moment_muB"], "rows": [["Al", 0.0, 1, 6, 2.37, 2.5, 13.1, 2.05, 0.0], ["Ru", 0.0, 1, 6, 2.45, 2.59, 13.1, -1.51, 0.1], ["Al", 0.0, 1, 10, 2.54, 2.74, 15.4, 1.88, 0.0], ["Ru", 0.0, 1, 10, 2.52, 2.8, 15.6, -1.74, 0.01], ["Ru", 0.0, 1, 8, 2.54, 2.62, 13.9, -2.33, -0.01], ["Al", 0.0, 1, 8, 2.52, 2.65, 14.3, 1.94, 0.0], ["Al", 1.24, 2, 7, 2.42, 2.58, 13.0, 1.95, 0.0], ["Ru", 1.21, 2, 7, 2.55, 2.67, 13.5, -1.41, 0.32], ["Ru", 1.31, 2, 7, 2.56, 2.61, 13.7, -1.76, 0.01], ["Al", 1.39, 2, 7, 2.51, 2.62, 14.0, 1.93, 0.0], ["Ru", 1.51, 2, 7, 2.53, 2.66, 14.7, -1.55, 0.05], ["Al", 1.8, 2, 7, 2.49, 2.62, 14.5, 2.0, 0.0], ["Ru", "bulk", null, 8, 2.58, 2.58, 13.3, -2.12, 0.0], ["Al", "bulk", null, 8, 2.58, 2.58, 13.3, 2.12, 0.0]]}, "r²SCAN_other_forms": [{"repeat_in_coincidence_cells": 2, "boundary_energy_J_m2": 1.468, "excess_volume_A3_per_A2": 0.28}, {"repeat_in_coincidence_cells": 1, "boundary_energy_J_m2": 1.524, "excess_volume_A3_per_A2": 0.31}], "r²SCAN_structure": {"about": "The relaxed bicrystal, in Cartesian Å. One boundary lies at z = 12.49, and the other at about 0.", "cell": [[7.307, 0.0, 0.0], [-2.436, 8.611, 0.0], [0.0, 0.0, 24.978]], "atoms": ["Al 0.76 6.33 0.00", "Al 4.10 8.51 0.00", "Al 2.98 1.75 0.00", "Ru 5.50 2.19 0.00", "Ru 1.92 4.07 0.00", "Ru 5.44 6.33 0.00", "Ru -0.64 8.42 1.21", "Al 4.23 4.24 1.24", "Ru 3.02 6.49 1.31", "Al 0.60 2.25 1.39", "Ru -0.57 4.50 1.51", "Al 4.36 0.21 1.80", "Ru 3.04 2.35 2.30", "Al 5.39 6.59 2.44", "Ru 6.73 0.35 2.54", "Al 1.80 4.62 2.60", "Ru 0.63 6.92 2.91", "Al 5.53 2.59 3.01", "Ru 4.24 4.77 3.60", "Al 1.83 0.54 3.66", "Ru 0.60 2.78 3.87", "Al 3.04 7.08 3.89", "Al -0.58 5.00 4.29", "Ru 4.30 0.70 4.33", "Ru -1.83 7.22 4.81", "Al 3.02 2.89 4.84", "Ru 1.83 5.18 5.13", "Al 6.71 0.87 5.14", "Al 0.62 7.41 5.57", "Ru 5.48 3.10 5.61", "Ru 1.82 1.03 6.09", "Al 4.26 5.32 6.10", "Al 0.61 3.29 6.39", "Ru 3.05 7.58 6.40", "Ru -0.61 5.51 6.88", "Al 4.25 1.20 6.92", "Al -1.84 7.74 7.35", "Ru 3.04 3.43 7.35", "Al 1.85 5.72 7.65", "Ru 6.70 1.39 7.68", "Ru 0.57 7.91 8.16", "Al 5.45 3.61 8.20", "Al 1.83 1.53 8.60", "Ru 4.27 5.83 8.62", "Al 3.04 8.07 8.82", "Ru 0.63 3.84 8.89", "Al -0.66 6.02 9.48", "Ru 4.24 1.70 9.58", "Al 3.07 3.99 9.89", "Ru -1.86 8.26 9.95", "Al -0.52 2.02 10.05", "Ru 1.83 6.27 10.19", "Al 0.52 8.40 10.69", "Ru 5.44 4.11 10.98", "Al 4.27 6.36 11.10", "Ru 1.85 2.12 11.18", "Al 0.64 4.37 11.24", "Ru 5.51 0.19 11.28", "Al 4.11 2.28 12.49", "Al 0.77 0.11 12.49", "Al 1.89 6.86 12.49", "Ru -0.63 6.43 12.49", "Ru 2.95 4.54 12.49", "Ru -0.57 2.28 12.49", "Ru 5.51 0.19 13.70", "Al 0.64 4.37 13.73", "Ru 1.85 2.12 13.80", "Al 4.27 6.36 13.88", "Ru 5.44 4.11 14.00", "Al 0.52 8.40 14.29", "Ru 1.83 6.27 14.79", "Al -0.52 2.02 14.93", "Ru -1.86 8.26 15.03", "Al 3.07 3.99 15.09", "Ru 4.24 1.70 15.40", "Al -0.66 6.02 15.50", "Ru 0.63 3.84 16.09", "Al 3.04 8.07 16.15", "Ru 4.27 5.83 16.36", "Al 1.83 1.53 16.38", "Al 5.45 3.61 16.78", "Ru 0.57 7.91 16.82", "Ru 6.70 1.39 17.30", "Al 1.85 5.72 17.33", "Ru 3.04 3.43 17.62", "Al -1.84 7.74 17.63", "Al 4.25 1.20 18.06", "Ru -0.61 5.51 18.10", "Ru 3.05 7.58 18.58", "Al 0.61 3.29 18.59", "Al 4.26 5.32 18.88", "Ru 1.82 1.03 18.89", "Ru 5.48 3.10 19.37", "Al 0.62 7.41 19.41", "Al 6.71 0.87 19.84", "Ru 1.83 5.18 19.84", "Al 3.02 2.89 20.14", "Ru -1.83 7.22 20.17", "Ru 4.30 0.70 20.65", "Al -0.58 5.00 20.69", "Al 3.04 7.08 21.09", "Ru 0.60 2.78 21.10", "Al 1.83 0.54 21.31", "Ru 4.24 4.77 21.37", "Al 5.53 2.59 21.97", "Ru 0.63 6.92 22.07", "Al 1.80 4.62 22.37", "Ru 6.73 0.35 22.44", "Al 5.39 6.59 22.54", "Ru 3.04 2.35 22.68", "Al 4.36 0.21 23.18", "Ru -0.57 4.50 23.47", "Al 0.60 2.25 23.59", "Ru 3.02 6.49 23.67", "Al 4.23 4.24 23.73", "Ru -0.64 8.42 23.77"]}, "notes_on_the_results": {"doubts": ["In r²SCAN the bicrystal is spin-polarised.", "In r²SCAN, PBEsol and RPBE the cleaved cell is spin-polarised."]}, "run_times": ["search for the boundary's low forms, on the learned potential NEP89 (in LAMMPS) and the learned potential PET-MAD, 4 runs: 427 to 1,289 s each on 16 vCPUs (AMD EPYC, Intel Xeon).", "r²SCAN relaxation of the bulk, in our DFT code (2 atoms): 21 s on 16 vCPUs (AMD EPYC).", "r²SCAN relaxation of one form of the boundary, with single points of it and of the perfect crystal, in our DFT code, 3 runs (108 to 116 atoms): 300 to 318 s each on 16 vCPUs (AMD EPYC).", "r²SCAN relaxation of one form of the boundary, with single points of it and of the perfect crystal, in our DFT code, 2 runs (224 atoms): 471 to 482 s each on 32 vCPUs (Intel Xeon).", "r²SCAN single points of the bicrystal and the perfect crystal, in our DFT code, 3 runs (108 to 224 atoms): 481 to 3,271 s each on 32 vCPUs (AMD EPYC, Intel Xeon).", "search for the weakest cut, on the learned potential PET-MAD (116 atoms): 153 s on 16 vCPUs (AMD EPYC).", "r²SCAN relaxation and single point of the cleaved cell, in our DFT code, 2 runs (116 atoms): 3,652 to 4,190 s each on 32 vCPUs (AMD EPYC).", "PBEsol relaxation of the bulk, in our DFT code (2 atoms): 11 s on 16 vCPUs (AMD EPYC).", "PBEsol single points of the bicrystal and the perfect crystal, in our DFT code (116 atoms): 401 s on 16 vCPUs (AMD EPYC).", "PBEsol single point of the cleaved cell, in our DFT code (116 atoms): 968 s on 32 vCPUs (AMD EPYC).", "RPBE relaxation of the bulk, in our DFT code (2 atoms): 16 s on 16 vCPUs (AMD EPYC).", "RPBE single points of the bicrystal and the perfect crystal, in our DFT code (116 atoms): 457 s on 16 vCPUs (AMD EPYC).", "RPBE single point of the cleaved cell, in our DFT code (116 atoms): 711 s on 32 vCPUs (AMD EPYC)."]}